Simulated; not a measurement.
{"formula": "TaNb4S8", "space_group": "P6_3/mmc", "property": "plasma frequency and Fermi velocity", "method": {"name": "r²SCAN", "program": "The DFT code and BoltzTraP2 26.3.1", "known_error": "In our tests on 28 metals, its plasma frequencies missed the measured ones by 13% in the median and were mostly too high, most of all in the magnets Fe and FeSn, at 1.7 and 2.6 times the measured."}, "notes": ["BoltzTraP2 interpolated the bands from 1392 irreducible k-points. The sums over the Fermi surface are at 300 K, without spin–orbit coupling. The plasma frequency is Drude's, unscreened. All electrons are taken to have one mean free path λ, which isn't calculated. Correlations that make electrons heavier are left out.", "These are the figures of the magnetic order that is given, and can change much with that order.", "The remaining notes are on the crystal's structure and ground state.", "The magnetic orders were compared without spin–orbit coupling, which is strong on Ta, and can change which is lowest.", "r²SCAN can give a metal moments that are too large, or that the real one lacks, and can choose the wrong order."], "caution": "Some of these results are doubtful; see the notes after them.", "values": {"plasma_frequency_eV": 1.01, "rms_fermi_velocity_1e5_m_per_s": 1.63, "resistivity_times_mean_free_path_1e-16_ohm_m2": 97.7, "lowest_plasma_frequency_eV": 0.99, "highest_plasma_frequency_eV": 1.06, "resistivity_times_mean_free_path_along_best_axis_1e-16_ohm_m2": 76.9, "resistivity_times_mean_free_path_along_worst_axis_1e-16_ohm_m2": 113, "spin_polarisation_of_current_percent": 18}, "structure": {"cell": {"a": 6.678, "c": 12.497}, "sites": [["Ta", "2a", 0, 0, 0], ["Nb", "2b", 0, 0, 0.25], ["Nb", "6h", 0.4945, 0.989, 0.25], ["S", "4f", "1/3", "2/3", 0.1226], ["S", "12k", 0.1669, 0.3338, 0.6236]], "relaxed_in": "r²SCAN", "starting_structure": "a guess, made by putting other elements into another crystal's structure, and relaxing or resizing it with learned potentials"}, "ground_state": {"method": "r²SCAN", "program": "dft", "energy_above_hull_meV_per_atom": 14, "magnetic_order": "ferromagnetic"}, "notes_on_the_results": {"notes": ["The plasma frequency is 0.99 eV in the ab plane and 1.06 along c, with a root mean square of 1.01.", "The resistivity times λ is 113 × 10⁻¹⁶ Ω m² in the ab plane and 76.9 along c, with a harmonic mean of 97.7.", "The mean plasma frequency is 0.78 eV for the majority spin and 0.65 eV for the minority spin, which add in squares. In these sums the two spins have 0.26 and 0.02 states per eV and atom, with root-mean-square velocities of 1.29 and 4.24 × 10⁵ m/s. With one relaxation time, the current's spin polarisation is 18%, in favour of the majority spin.", "In this method it has few carriers, whose number rests on a slight overlap of the bands, so these figures are only rough."]}, "run_times": {"this_property": ["r²SCAN single point with band energies, 12 runs (26 atoms, 180 k-points, spin-polarised): from 46 s (bands at 40 k-points) to 3.1 min (bands at 320 k-points) on 16 vCPUs (AMD EPYC), summing to 23 min.", "BoltzTraP2, band interpolation and Boltzmann transport, 5 runs (26 atoms, 10 bands): from 3 s (40 irreducible k-points) to 11 s (1,392 irreducible k-points) on 4 vCPUs (Intel Xeon), summing to 25 s.", "Together these used 6.3 vCPU-hours."]}}